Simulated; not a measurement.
{"formula": "Fr2HgCl4", "space_group": "I4/mmm", "property": "effective masses", "method": {"name": "r²SCAN+rVV10 without spin–orbit coupling or phonons, as the bare bands' conductivity masses, averaged over each edge's carriers at 300 K", "program": "The DFT code and BoltzTraP2 26.3.1", "known_error": "In our tests against HSE06 with spin–orbit coupling, r²SCAN's mean masses were 8% off for the electrons of 12 semiconductors and 13% off for the holes of nine, which were mostly too light."}, "notes": ["A carrier's mass is the harmonic mean over directions.", "The distance to the next band is the least at one k-point, among the states within 0.1 eV of the edge.", "Spin–orbit coupling on its heavy atoms can change the masses markedly.", "Values are capped at 50 mₑ. A heavier mass is only rough, and the interpolation's noise can make it far too light.", "Coordinates of k are in the reciprocal axes of the conventional cell.", "The remaining notes are on the crystal's structure and ground state.", "Nearly all the compounds of Fr from which the hull is built are copies of like elements' compounds, so a missing competing phase is likelier than usual.", "The gap of a halide in r²SCAN+rVV10 is typically 25 to 35% too narrow, by our tests."], "structure": {"cell": {"a": 5.365, "c": 17.023}, "sites": [["Fr", "4e", 0, 0, 0.3596], ["Hg", "2a", 0, 0, 0], ["Cl", "4c", 0, 0.5, 0], ["Cl", "4e", 0, 0, 0.1533]], "relaxed_in": "r²SCAN+rVV10", "starting_structure": "a guess, made by putting other elements into another crystal's structure, with its cell estimated from like compounds, by learned potentials and a fit to DFT's volumes"}, "values": {"electron_mass_mₑ": 0.6, "electron_masses_by_direction_mₑ": {"in the ab plane": 0.5, "along c": 0.99}, "electron_density_of_states_mass_mₑ": 0.6, "effective_density_of_conduction_states_at_300_K_per_cm3": 1.2e+19, "conduction_bottom_at": "Γ", "distance_to_the_next_conduction_band_eV": 2.88, "hole_mass_mₑ": 0.6, "hole_masses_by_direction_mₑ": {"in the ab plane": 0.4, "along c": "over 50"}, "hole_density_of_states_mass_mₑ": 1.6, "effective_density_of_valence_states_at_300_K_per_cm3": 4.9e+19, "valence_top_at": "zone-boundary point k = (0.5, 0.5, 0)", "distance_to_the_next_valence_band_eV": 0.21}, "ground_state": {"method": "r²SCAN+rVV10", "program": "dft", "energy_above_hull_meV_per_atom": 0, "magnetic_order": "none"}, "notes_on_the_results": {"notes": ["Holes, whose edge lies at the zone-boundary point k = (0.5, 0.5, 0): 0.40 mₑ in the ab plane and over 8100 along c, with a harmonic mean of 0.60. Their density-of-states mass, with all bands and valleys, is 1.56 mₑ. At the edge's own wavevector, the next band lies 0.28 eV lower. Among the states within 0.1 eV of the edge, that vertical distance falls to about 0.21 eV."]}, "run_times": {"this_property": ["r²SCAN+rVV10 single point with band energies, 3 runs (7 atoms, 36 k-points): from 20 s (bands at 1 k-point) to 28 s (bands at 82 k-points) on 4 vCPUs (Intel Xeon), summing to 74 s.", "r²SCAN+rVV10 single point with band energies, 4 runs (7 atoms, 36 k-points): from 7 s (bands at 189 k-points) to 30 s (bands at 320 k-points) on 16 vCPUs, summing to 87 s.", "BoltzTraP2, band interpolation and Boltzmann transport (7 atoms, 3 bands, 432 irreducible k-points): 10 s on 4 vCPUs (Intel Xeon).", "Together these used 29 vCPU-minutes."]}}